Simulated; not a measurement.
{"formula": "LaNb2Ni9", "space_group": "R-3m", "property": "magnetic ground state among collinear orders", "method": {"name": "r²SCAN", "program": "dft", "known_error": "On metals of V to Ni other than oxides and halides in our tests, it told rightly whether a magnet has a net moment or is an antiferromagnet in 82 of 96, made strong magnets' net moments 14% too large on average, and gave moments to 13 of 22 that have no magnetic order. Its competing phases and elements may have used any of our builds. Put on one zero, their energies agreed within 0.13 meV per atom in nine of ten, but about one magnetic run in fifty ended in another state."}, "notes": ["The moments are spins alone, and a site's is that within a sphere whose radius is about 0.4 of its atom's shortest bond.", "A label such as Ni1 counts that element's sites, in the structure's order.", "Plain r²SCAN's moments in the antiferromagnetic metals that we tested were about right where the measured ones are large, but 1 to 2 μB too high where those are about 2 μB or less. Plain r²SCAN also gives moments, small or large, to many metals that have no magnetic order."], "caution": "Some of these results are doubtful; see the notes after them.", "structure": {"cell": {"a": 4.824, "c": 23.62}, "sites": [["La", "3a", 0, 0, 0], ["Nb", "6c", 0, 0, 0.1446], ["Ni", "3b", 0, 0, 0.5], ["Ni", "6c", 0, 0, 0.3332], ["Ni", "18h", 0.1644, 0.8356, 0.246]], "relaxed_in": "r²SCAN", "starting_structure": "a guess, made by putting other elements into a known structure and scaling its cell"}, "values": {"magnetic_order": "antiferromagnetic", "kind_of_order_is_decided_in_this_method": false, "net_moment_μB_per_formula_unit": 0.0, "site_moments_μB": {"Nb": [0.35, -0.35], "Ni1": [0.34, -0.34], "Ni2": [0.05, -0.05], "Ni3": [0.22, -0.22]}, "list_of_orders": [{"order": "the ground state's order (spins opposed in all of the Ni3–Ni3 pairs at 4.13 Å)", "energy_meV_per_magnetic_atom": -1.6}, {"order": "parallel spins", "energy_meV_per_magnetic_atom": 0}, {"order": "no moments", "energy_meV_per_magnetic_atom": 4.2}]}, "ground_state": {"method": "r²SCAN", "program": "dft", "energy_above_hull_meV_per_atom": 89}, "notes_on_the_results": {"notes": ["By their coarse meshes of k-points, the list's energies can be several meV off.", "The magnetic order is undecided, since the lowest states are too close to rank with confidence. One of them has a net moment of 2.3 μB per formula unit, and the values are for another. Spins are parallel out to 4.00 Å, and opposed in all of the Ni3–Ni3 pairs at 4.13 Å and in none at 4.18 Å. The spins form (001) layers 1.9 to 4.1 Å apart, three up and three down. DFT often gives a metal weak moments that the real one lacks, so this one's may not be real.", "This is the lowest state found from eight collinear starts. The list's distances and energies, per magnetic atom, are from rougher runs with fewer k-points, on the structure relaxed from parallel spins. With the full k-points, and relaxed only where that promised a gain, this state lies 1.8 meV per magnetic atom below parallel spins. Relaxing this order promised next to no gain, so its structure is the one to which the parallel start relaxed. The atoms that count as magnetic here are all of the Nb and 7/9 of the Ni."]}}